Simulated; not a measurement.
{"formula": "Ba3(SeO3)2I2", "space_group": "C2/c", "property": "Bader charges", "method": {"name": "r²SCAN, with Bader's analysis of the density", "program": "our DFT code", "known_error": "In our tests on over 100 crystals, our DFT code's and VASP's mean charges of an element differed by 0.01 e in the median, and by about 0.3 e at most, in perchlorates, where our DFT code's match a calculation with all the electrons."}, "notes": ["A Bader charge is not an oxidation state: in a salt it's usually smaller, and in an alloy it also counts how the atoms share the space.", "Our own script averages the atoms' charges, and gives any maximum of the density on a bond between two like atoms of a non-metal or metalloid to those atoms.", "The values leave out spin–orbit coupling.", "The remaining notes are on the crystal's structure and ground state.", "The gap in r²SCAN is typically 20 to 30% too narrow, by our tests.", "With spin–orbit coupling a gap in r²SCAN is usually too narrow, so it needn't be nearer the real one than the gap without."], "caution": "The crystal's structure or ground state is in some doubt; see the notes after the results.", "values": {"mean_charges_e": {"Ba": 1.62, "Se": 2.01, "I": -0.75, "O": -1.23}, "mean_basin_volumes_Å3": {"Ba": 25.8, "Se": 18.4, "I": 51.6, "O": 16.6}}, "structure": {"cell": {"a": 13.906, "b": 5.935, "c": 15.421, "beta": 93.04}, "sites": [["Ba", "4e", 0, 0.0369, 0.25], ["Ba", "8f", 0.2081, 0.4973, 0.8486], ["Se", "8f", 0.0999, 0.4964, 0.6336], ["I", "8f", 0.1408, 0.0034, 0.9526], ["O", "8f", 0.0165, 0.4692, 0.346], ["O", "8f", 0.1366, 0.2687, 0.6967], ["O", "8f", 0.152, 0.2876, 0.1958]], "relaxed_in": "r²SCAN", "starting_structure": "a guess, made by putting other elements into another crystal's structure, and relaxing or resizing it with learned potentials"}, "ground_state": {"method": "r²SCAN", "program": "our DFT code", "energy_above_hull_meV_per_atom": 0, "magnetic_order": "none"}, "notes_on_the_results": {"notes": ["The remaining notes are on the crystal's structure and ground state.", "The ground state's band edges weren't searched for again with spin–orbit coupling, so its gap with that may be too wide."]}, "run_times": {"this_property": ["Our DFT code, r²SCAN single point with Bader charges (26 atoms, 80 k-points): 12 s on 16 vCPUs (AMD EPYC)."]}}